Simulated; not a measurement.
{"series": "The cleavage of rock-salt CaO", "what_changes": "the plane", "about": "These values are gathered from the members' own records, and the series may have further members that aren't given here. A pair of members is compared in the methods that have both. The methods disagree on it if two put it in opposite orders, each by more than any stated margin, and it's otherwise too close to tell if one is within that margin. Signs are counted likewise. A percentage is null where the mean size is within the margin. Agreement between methods doesn't show that they're right.", "quantities": [{"quantity": "the lowest relaxed work of separation, in J/m²", "methods_and_checks": ["The work of separation is the energy to part the crystal at a cut, per unit area, and so is the sum of the two new faces' energies. The rigid one moves the two sides apart with no atom relaxed, and the traction is its slope with the opening. r²SCAN relaxed a member in VASP 6.6.1 (a patched build), and any other functional is a single point on its structures, strained to its own lattice but for HSE06 and r²SCAN+rVV10. On the cases calculated so far, the main method missed its check against published measurements, most of them taken from abstracts or at second hand: Griffith's toughness was off by 31% (0.18 MPa√m) at the median of 37 measured planes of brittle crystals, and too low in 25, and the order was right in 92% of the pairs whose measurements differ by over 30%. The plane of lowest toughness was one that is seen to cleave most readily in 36 of 47 crystals."], "members": [{"member": "(1 1 1)", "note": "HSE06 ended with another total moment than r²SCAN's, so its value may be another state's. The narrow slab's relaxation reaches its held middle, whose bonds changed by up to 2.2% and whose forces reach 1.3 eV/Å. So a thicker slab may give a lower work. The narrow slab relaxed without the dipole correction, though its faces' levels differ by 2.6 eV. With it its ions would move a little, and those levels with them. The cut's two faces differ, and charge or a field can pass between them through so thin a slab. The work may then depend on its thickness. The rigid cut has no gap, as is usual for a polar cut, whose work may be much lower with a stepped cut in a larger cell than was searched.", "r2SCAN": 3.46, "PBEsol": 3.22, "r2SCAN+rVV10": 3.82, "HSE06": 3.18}, {"member": "(1 0 0)", "r2SCAN": 1.578, "PBEsol": 1.455, "r2SCAN+rVV10": 1.885, "HSE06": 1.409}, {"member": "(1 1 0)", "r2SCAN": 2.53, "PBEsol": 2.35, "r2SCAN+rVV10": 2.87, "HSE06": 2.32}, {"member": "(2 1 0)", "r2SCAN": 2.27, "PBEsol": 2.1, "r2SCAN+rVV10": 2.62, "HSE06": 2.06}, {"member": "(2 1 1)", "r2SCAN": 3.47, "PBEsol": 3.24, "r2SCAN+rVV10": 3.81, "HSE06": 3.27}], "agreement": {"margin": 0.03, "all methods": {"on_each_member's_sign": {"agree": 5, "disagree": 0}, "on_each_pair's_order": {"agree": 9, "disagree": 0, "too_close_to_tell": 1}}, "PBEsol against r2SCAN": {"on_each_member's_sign": {"agree": 5, "disagree": 0}, "on_each_pair's_order": {"agree": 9, "disagree": 0, "too_close_to_tell": 1}, "mean_difference": -0.189, "mean_absolute_difference_as_percent_of_the_mean_size": 7.1, "mean_absolute_difference_in_changes_between_members_as_percent_of_their_mean_size": 5.9}, "r2SCAN+rVV10 against r2SCAN": {"on_each_member's_sign": {"agree": 5, "disagree": 0}, "on_each_pair's_order": {"agree": 9, "disagree": 0, "too_close_to_tell": 1}, "mean_difference": 0.339, "mean_absolute_difference_as_percent_of_the_mean_size": 12.8, "mean_absolute_difference_in_changes_between_members_as_percent_of_their_mean_size": 2.3}, "HSE06 against r2SCAN": {"on_each_member's_sign": {"agree": 5, "disagree": 0}, "on_each_pair's_order": {"agree": 9, "disagree": 0, "too_close_to_tell": 1}, "mean_difference": -0.214, "mean_absolute_difference_as_percent_of_the_mean_size": 8.0, "mean_absolute_difference_in_changes_between_members_as_percent_of_their_mean_size": 4.7}}}, {"quantity": "the rigid work of separation, in J/m²", "methods_and_checks": ["The work of separation is the energy to part the crystal at a cut, per unit area, and so is the sum of the two new faces' energies. The rigid one moves the two sides apart with no atom relaxed, and the traction is its slope with the opening. r²SCAN relaxed a member in VASP 6.6.1 (a patched build), and any other functional is a single point on its structures, strained to its own lattice but for HSE06 and r²SCAN+rVV10. On the cases calculated so far, the main method missed its check against published measurements, most of them taken from abstracts or at second hand: Griffith's toughness was off by 31% (0.18 MPa√m) at the median of 37 measured planes of brittle crystals, and too low in 25, and the order was right in 92% of the pairs whose measurements differ by over 30%. The plane of lowest toughness was one that is seen to cleave most readily in 36 of 47 crystals."], "members": [{"member": "(1 1 1)", "note": "HSE06 ended with another total moment than r²SCAN's, so its value may be another state's. The narrow slab's relaxation reaches its held middle, whose bonds changed by up to 2.2% and whose forces reach 1.3 eV/Å. So a thicker slab may give a lower work. The narrow slab relaxed without the dipole correction, though its faces' levels differ by 2.6 eV. With it its ions would move a little, and those levels with them. The cut's two faces differ, and charge or a field can pass between them through so thin a slab. The work may then depend on its thickness. The rigid cut has no gap, as is usual for a polar cut, whose work may be much lower with a stepped cut in a larger cell than was searched.", "r2SCAN": 9.76, "PBEsol": 9.41, "r2SCAN+rVV10": 10.03}, {"member": "(1 0 0)", "r2SCAN": 1.6, "PBEsol": 1.478, "r2SCAN+rVV10": 1.913}, {"member": "(1 1 0)", "r2SCAN": 3.75, "PBEsol": 3.55, "r2SCAN+rVV10": 4.07}, {"member": "(2 1 0)", "r2SCAN": 2.97, "PBEsol": 2.8, "r2SCAN+rVV10": 3.3}, {"member": "(2 1 1)", "r2SCAN": 6.33, "PBEsol": 6.03, "r2SCAN+rVV10": 6.62}], "agreement": {"margin": 0.03, "all methods": {"on_each_member's_sign": {"agree": 5, "disagree": 0}, "on_each_pair's_order": {"agree": 10, "disagree": 0}}, "PBEsol against r2SCAN": {"on_each_member's_sign": {"agree": 5, "disagree": 0}, "on_each_pair's_order": {"agree": 10, "disagree": 0}, "mean_difference": -0.228, "mean_absolute_difference_as_percent_of_the_mean_size": 4.7, "mean_absolute_difference_in_changes_between_members_as_percent_of_their_mean_size": 3.0}, "r2SCAN+rVV10 against r2SCAN": {"on_each_member's_sign": {"agree": 5, "disagree": 0}, "on_each_pair's_order": {"agree": 10, "disagree": 0}, "mean_difference": 0.305, "mean_absolute_difference_as_percent_of_the_mean_size": 6.2, "mean_absolute_difference_in_changes_between_members_as_percent_of_their_mean_size": 0.8}}}, {"quantity": "the peak of the rigid traction, in GPa", "methods_and_checks": ["The work of separation is the energy to part the crystal at a cut, per unit area, and so is the sum of the two new faces' energies. The rigid one moves the two sides apart with no atom relaxed, and the traction is its slope with the opening. r²SCAN relaxed a member in VASP 6.6.1 (a patched build), and any other functional is a single point on its structures, strained to its own lattice but for HSE06 and r²SCAN+rVV10. On the cases calculated so far, the main method missed its check against published measurements, most of them taken from abstracts or at second hand: Griffith's toughness was off by 31% (0.18 MPa√m) at the median of 37 measured planes of brittle crystals, and too low in 25, and the order was right in 92% of the pairs whose measurements differ by over 30%. The plane of lowest toughness was one that is seen to cleave most readily in 36 of 47 crystals."], "members": [{"member": "(1 1 1)", "note": "HSE06 ended with another total moment than r²SCAN's, so its value may be another state's. The narrow slab's relaxation reaches its held middle, whose bonds changed by up to 2.2% and whose forces reach 1.3 eV/Å. So a thicker slab may give a lower work. The narrow slab relaxed without the dipole correction, though its faces' levels differ by 2.6 eV. With it its ions would move a little, and those levels with them. The cut's two faces differ, and charge or a field can pass between them through so thin a slab. The work may then depend on its thickness. The rigid cut has no gap, as is usual for a polar cut, whose work may be much lower with a stepped cut in a larger cell than was searched.", "r2SCAN": 55.5, "PBEsol": 53.0, "r2SCAN+rVV10": 56.2}, {"member": "(1 0 0)", "r2SCAN": 12.5, "PBEsol": 12.0, "r2SCAN+rVV10": 13.7}, {"member": "(1 1 0)", "r2SCAN": 22.3, "PBEsol": 21.5, "r2SCAN+rVV10": 23.3}, {"member": "(2 1 0)", "r2SCAN": 18.2, "PBEsol": 17.4, "r2SCAN+rVV10": 19.2}, {"member": "(2 1 1)", "r2SCAN": 30.6, "PBEsol": 29.4, "r2SCAN+rVV10": 31.5}], "agreement": {"margin": 0.3, "all methods": {"on_each_member's_sign": {"agree": 5, "disagree": 0}, "on_each_pair's_order": {"agree": 10, "disagree": 0}}, "PBEsol against r2SCAN": {"on_each_member's_sign": {"agree": 5, "disagree": 0}, "on_each_pair's_order": {"agree": 10, "disagree": 0}, "mean_difference": -1.16, "mean_absolute_difference_as_percent_of_the_mean_size": 4.2, "mean_absolute_difference_in_changes_between_members_as_percent_of_their_mean_size": 4.5}, "r2SCAN+rVV10 against r2SCAN": {"on_each_member's_sign": {"agree": 5, "disagree": 0}, "on_each_pair's_order": {"agree": 10, "disagree": 0}, "mean_difference": 0.96, "mean_absolute_difference_as_percent_of_the_mean_size": 3.5, "mean_absolute_difference_in_changes_between_members_as_percent_of_their_mean_size": 1.1}}}, {"quantity": "Griffith's toughness at its least, in MPa√m", "methods_and_checks": ["The work of separation is the energy to part the crystal at a cut, per unit area, and so is the sum of the two new faces' energies. The rigid one moves the two sides apart with no atom relaxed, and the traction is its slope with the opening. r²SCAN relaxed a member in VASP 6.6.1 (a patched build), and any other functional is a single point on its structures, strained to its own lattice but for HSE06 and r²SCAN+rVV10. On the cases calculated so far, the main method missed its check against published measurements, most of them taken from abstracts or at second hand: Griffith's toughness was off by 31% (0.18 MPa√m) at the median of 37 measured planes of brittle crystals, and too low in 25, and the order was right in 92% of the pairs whose measurements differ by over 30%. The plane of lowest toughness was one that is seen to cleave most readily in 36 of 47 crystals."], "members": [{"member": "(1 1 1)", "note": "HSE06 ended with another total moment than r²SCAN's, so its value may be another state's. The narrow slab's relaxation reaches its held middle, whose bonds changed by up to 2.2% and whose forces reach 1.3 eV/Å. So a thicker slab may give a lower work. The narrow slab relaxed without the dipole correction, though its faces' levels differ by 2.6 eV. With it its ions would move a little, and those levels with them. The cut's two faces differ, and charge or a field can pass between them through so thin a slab. The work may then depend on its thickness. The rigid cut has no gap, as is usual for a polar cut, whose work may be much lower with a stepped cut in a larger cell than was searched.", "r2SCAN": 0.85}, {"member": "(1 0 0)", "r2SCAN": 0.58}, {"member": "(1 1 0)", "r2SCAN": 0.72}, {"member": "(2 1 0)", "r2SCAN": 0.69}, {"member": "(2 1 1)", "r2SCAN": 0.85}]}]}